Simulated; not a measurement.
{"formula": "BaSr2WN4", "space_group": "Pbca", "property": "band gap", "method": {"name": "HSE06, without phonons or spin–orbit coupling, but for the values that name the coupling", "program": "dft", "known_error": "In our tests on 150 semiconductors to which it gave 1 to 4 eV, HSE06 missed the measured gap by 0.3 eV on average, and was up to about 1 eV too narrow in ionic ones."}, "notes": ["The change that spin–orbit coupling makes to the gap is from HSE06 made self-consistent with it.", "Coordinates of k are in the reciprocal axes of the conventional cell."], "structure": {"cell": {"a": 9.815, "b": 11.852, "c": 10.607}, "sites": [["Ba", "8c", 0.1871, 0.1189, 0.2277], ["Sr", "8c", 0.032, 0.1035, 0.6243], ["Sr", "8c", 0.1278, 0.6403, 0.5329], ["W", "8c", 0.196, 0.112, 0.9013], ["N", "8c", 0.063, 0.0103, 0.8453], ["N", "8c", 0.1155, 0.2272, 0.9961], ["N", "8c", 0.1848, 0.5321, 0.0062], ["N", "8c", 0.2082, 0.6705, 0.7635]], "relaxed_in": "r²SCAN", "starting_structure": "a guess, made by putting other elements into another crystal's structure, and relaxing or resizing it with learned potentials"}, "values": {"band_gap_eV": 3.38, "gap_type": "direct", "valence_top_at": "Γ", "conduction_bottom_at": "Γ", "least_direct_gap_eV": 3.38, "band_gap_with_spin_orbit_eV": 3.38, "least_direct_gap_with_spin_orbit_eV": 3.38}, "ground_state": {"method": "r²SCAN", "program": "dft", "energy_above_hull_meV_per_atom": 0, "band_gap_eV": 2.74, "band_gap_with_spin_orbit_eV": 2.73, "magnetic_order": "none"}, "notes_on_the_results": {"notes": ["The conduction bands are as low at a point near k = (0, 0.22, 0), to within 0.01 eV."]}, "run_times": {"this_property": ["HSE06 single point with band energies, 2 runs (64 atoms, 4 k-points): 42 s (bands at 1 k-point) and 80 s (bands at 5 k-points) on 32 vCPUs (Intel Xeon).", "HSE06+SOC single point with band energies (64 atoms, 4 k-points, bands at 1 k-point): 8.6 min on 32 vCPUs (Intel Xeon).", "Together these used 5.7 vCPU-hours."]}}